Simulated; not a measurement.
{"material": "Fm-3m Pb(100) on Pm-3m CsHgF₃(100)", "family": "metals on semiconductors and insulators", "design": {"substrate": "CsHgF3", "film": "Pb", "fit": 1}, "method": "One abrupt interface between two stoichiometric slabs in vacuum, at 0 K, with the film strained to the substrate. Indices are on the axes of each space group's standard setting. Each crystal was relaxed beforehand in r²SCAN+rVV10 in VASP. The learned potential PET-MAD ranked its faces and endings, and with D3 chose the arrangement, and but for magnetic metals and some other magnets set the film's thinning and inner displacements and each slab's far face, which DFT holds as they are. r²SCAN+rVV10 in our DFT code (PAW, 480 eV, dipole correction) relaxed up to 6 Å on each side of the interface, and the same atoms of each slab alone, for up to three pairs of endings. The values are those of the pair with the highest work of separation less the cost of its two cuts, which is the potential's less what the bare slabs gain in DFT. Band edges are those of the unstrained bulk crystals in HSE06, plus any spin–orbit shift from r²SCAN in VASP, lined up by the atoms' potentials in each slab's middle, and followed to the interface along any field there.", "check_against_measurements": {"summary": "The barriers were compared with published measurements on 249 pairs, whatever face was measured and with a pair's two barriers related by its measured gap, and were 0.45 eV off for electrons and 0.53 for holes (root mean square), with the largest misses on wide gaps. Their differences between two substrates under one metal beat predicting none, though for electrons only narrowly without the gaps of over 5 eV, but those between two metals on one substrate didn't: they were 0.44 eV off against 0.38, though 70% of those measured at 0.2 eV or more had the right sign. The works were compared with those of 62 pairs, mostly from liquid drops on ceramics or glass and then raised by 28% (the median by which the solid metals' calculated surface energies exceed their liquids' measured surface tensions), and were 0.76 J/m² too high on average, most of all on nitrides, SiC and diamond, and their differences were worse than predicting none (1.04 against 0.54 J/m²). The dipole is unchecked. Where two metals' barriers were calculated to differ by 0.65 eV or more, the measured difference was typically a third of that, so a ranking of metals is the calculation's, and may not hold in real contacts. The 25 electron barriers that were calculated at 0.6 eV or less, with 1.5 eV or more for holes, were 0.5 eV too low on average. About a fifth of the library was added after this comparison: most of its magnets, ordered alloys and semimetals, every crystal of over 24 atoms, and those with Pr, Nd or a noble gas. Eleven electron barriers with those metals, seven of them Cr's, were then 0.77 eV off, or 0.43 without Cr on BN, which was 2.2 eV too low. Three more were stopped unfinished.", "properties": {"electron barrier": {"bar": "missed, with an error in a change of substrate of 0.63 eV, against a bar of 0.40 and 1.31 for predicting no change", "least_change_taken_as_resolved": "0.65 eV"}, "hole barrier": {"bar": "missed, with an error in a change of substrate of 0.80 eV, against a bar of 0.40 and 1.71 for predicting no change", "least_change_taken_as_resolved": "0.8 eV"}}, "failed": {"a barrier's change between two metals on one substrate": "an error of 0.44 eV, against a bar of 0.40 and 0.38 for predicting no change", "work of separation": "an error in a change of 1.04 J/m², against a bar of 0.45 and 0.54 for predicting no change"}}, "known_limit": "Against measurements of liquid metals on crystals with a gap, this method's works of separation did worse than predicting no change. They are those of ideal, clean faces, and can be many times the measured ones, above all on diamond, SiC and nitrides.", "warnings": ["Nothing tests how far the two crystals would react in time, or whether this interface could be grown. Other faces, endings or oxygen contents can give very different values."], "caution": "Some of these results are doubtful; see the notes after them.", "substrate": {"formula": "CsHgF3", "space_group": "Pm-3m", "lattice_lengths_A": [4.573, 4.573, 4.573], "face": "(100)", "cells_in_the_ending": 1, "outer_planes_before_relaxing": "HgF₂, CsF at 2.3 Å", "on_the_relaxed_bare_face": "each element's outermost atom lies at a depth of 0.0 Å for Hg, 0.0 Å for F and 2.3 Å for Cs", "hse06_gap_eV": 2.33, "r2scan_rvv10_gap_without_spin_orbit_coupling_eV": 1.19, "spin_orbit_coupling_included": true, "bare_ionisation_energy_eV": 6.97, "bare_electron_affinity_eV": 4.64}, "film": {"formula": "Pb", "space_group": "Fm-3m", "lattice_lengths_A": [4.963, 4.963, 4.963], "face": "(100)", "cells_in_the_ending": 1, "outer_planes_before_relaxing": "Pb, Pb at 2.5 Å", "note": "The lattice lengths are the unstrained crystal's, and the bare levels the strained film's.", "bare_work_function_eV": 3.9}, "fit": "8 cells of Pb(100) on 5 of CsHgF₃(100), with [010] along [012], in 104.5 Å² and 165 atoms; the film is strained by +3.0% and +3.0% in the plane and −5.2% along its normal", "values": {"electron_barrier_eV": 0.13, "hole_barrier_eV": 2.2, "work_of_separation_J_per_m2": 1.63, "shortest_distance_across_A": 2.17, "interface_dipole_eV": -0.87}, "standard_errors": {"electron_barrier_eV": 0.2, "hole_barrier_eV": 0.2, "interface_dipole_eV": 0.2}, "definitions": {"electron_barrier_eV": "The substrate's conduction edge less the Fermi level.", "hole_barrier_eV": "The Fermi level less the substrate's valence edge.", "work_of_separation_J_per_m2": "The energy to part the interface into two relaxed slabs, with the film still strained.", "shortest_distance_across_A": "The shortest distance between an atom of the substrate and one of the film.", "interface_dipole_eV": "How far joining raises the film's levels against the substrate's, from where a common vacuum level puts them.", "standard_errors": "Rough allowances for tied endings, a field in a slab, charge in r²SCAN's bands or a semimetal's gap on the k-mesh. They aren't statistical, and leave out the method's own error."}, "search": ["the learned potential PET-MAD, with D3's dispersion, relaxed 32 placings of 2 pairs of endings, and has a work of separation of 1.59 J/m² for this one", "CsHgF₃ ends, before relaxing and in one cell of its face, in HgF₂, CsF at 2.3 Å"], "other_endings": ["in the same DFT with CsHgF₃ ending in CsF, HgF₂ at 2.3 Å, which ranks 1.36 J/m² behind: electron barrier −0.11 eV, hole barrier 2.44 eV, dipole +0.38 eV and work of separation 0.27 J/m², with a bare ionisation energy of 5.97 eV for CsHgF₃ and Pb–F nearest across (its joined cell's furthest atom, of Pb, moved 0.70 Å; less sure, for charge in r²SCAN's own bands and a negative barrier)"], "bonding": "shortest distance across 2.17 Å (Pb–F, the film's atom first); contacts within 1.17 times their covalent radii and 0.7 Å of both atoms' shortest: Pb–F 10.5 per nm² at 2.17–2.36 Å, Pb–Hg 7.7 per nm² at 2.75–3.23 Å", "structure": {"cell_A": [[4.573, 9.145, 0.0], [-9.145, 4.573, 0.0], [0.0, 0.0, 46.08]], "symbols": "Cs F Hg F F Cs F Hg F F Cs F Hg F F Cs F Hg F F Cs F Hg F F Cs F Hg F F Cs F Hg F F Cs F Hg F F Cs F Hg F F Cs F Hg F F Cs F Hg F F Cs F Hg F F Cs F Hg F F Cs F Hg F F Cs F Hg F F Cs F Hg F F Cs F Hg F F Cs F Hg F F Cs F Hg F F Cs F Hg F F Cs F Hg F F Cs F Hg F F Cs F Hg F F Cs F Hg F F Cs F Hg F F Pb Pb Pb Pb Pb Pb Pb Pb Pb Pb Pb Pb Pb Pb Pb Pb Pb Pb Pb Pb Pb Pb Pb Pb Pb Pb Pb Pb Pb Pb Pb Pb Pb Pb Pb Pb Pb Pb Pb Pb", "substrate_atoms": 125, "positions_from_the_learned_potential_A": [[-4.58, 4.57, 7.05], [-2.29, 6.86, 6.84], [-2.29, 6.86, 9.09], [-4.58, 6.85, 9.14], [-2.29, 4.57, 9.14], [-4.58, 4.57, 11.43], [-2.29, 6.86, 11.38], [-2.29, 6.86, 13.66], [-4.57, 6.86, 13.66], [-2.29, 4.57, 13.66], [-4.57, 4.57, 15.95], [-2.29, 6.86, 15.95], [-2.29, 6.86, 18.24], [-4.57, 6.86, 18.24], [-2.29, 4.57, 18.24], [-4.57, 4.57, 20.52], [-2.29, 6.86, 20.52], [-2.29, 6.86, 22.81], [-4.57, 6.86, 22.81], [-2.29, 4.57, 22.81], [-4.56, 4.45, 24.77], [-1.97, 6.93, 25.19], [-2.69, 7.28, 27.4], [-4.5, 6.81, 26.17], [-2.02, 4.81, 28.22], [-4.58, 9.14, 7.05], [-2.29, 11.43, 6.84], [-2.29, 11.43, 9.09], [-4.58, 11.42, 9.14], [-2.29, 9.15, 9.14], [-4.58, 9.14, 11.43], [-2.29, 11.43, 11.38], [-2.29, 11.43, 13.66], [-4.57, 11.43, 13.66], [-2.29, 9.15, 13.66], [-4.57, 9.15, 15.95], [-2.29, 11.43, 15.95], [-2.29, 11.43, 18.24], [-4.57, 11.43, 18.24], [-2.29, 9.15, 18.24], [-4.57, 9.15, 20.52], [-2.29, 11.43, 20.52], [-2.29, 11.43, 22.81], [-4.57, 11.43, 22.81], [-2.29, 9.15, 22.81], [-4.63, 9.24, 24.79], [-2.34, 11.38, 25.26], [-2.42, 11.35, 27.49], [-4.46, 9.36, 27.73], [-0.32, 9.53, 27.66], [4.57, 9.14, 7.05], [-6.87, 6.86, 6.84], [-6.86, 6.86, 9.09], [-0.0, 2.27, 9.14], [-6.87, 4.57, 9.14], [4.57, 9.14, 11.43], [-6.86, 6.86, 11.38], [-6.86, 6.86, 13.66], [0.0, 2.29, 13.66], [-6.86, 4.57, 13.66], [0.0, 0.0, 15.95], [-6.86, 6.86, 15.95], [-6.86, 6.86, 18.24], [0.0, 2.29, 18.24], [-6.86, 4.57, 18.24], [0.0, 0.0, 20.52], [-6.86, 6.86, 20.52], [-6.86, 6.86, 22.81], [0.0, 2.29, 22.81], [-6.86, 4.57, 22.81], [-9.03, 4.62, 24.78], [-7.1, 6.84, 25.22], [-6.33, 6.57, 27.43], [-0.2, 2.67, 28.27], [-4.14, 13.47, 27.66], [-0.01, 4.57, 7.05], [2.28, 6.86, 6.84], [2.28, 6.86, 9.09], [-0.0, 6.85, 9.14], [2.28, 4.57, 9.14], [-0.0, 4.57, 11.43], [2.28, 6.86, 11.38], [2.29, 6.86, 13.66], [0.0, 6.86, 13.66], [2.29, 4.57, 13.66], [0.0, 4.57, 15.95], [2.29, 6.86, 15.95], [2.29, 6.86, 18.24], [0.0, 6.86, 18.24], [2.29, 4.57, 18.24], [0.0, 4.57, 20.52], [2.29, 6.86, 20.52], [2.29, 6.86, 22.81], [0.0, 6.86, 22.81], [2.29, 4.57, 22.81], [0.0, 4.59, 25.16], [2.33, 6.61, 25.2], [2.66, 7.37, 27.42], [0.2, 6.59, 28.42], [1.89, 4.41, 28.48], [-0.01, 9.14, 7.05], [-2.29, 2.29, 6.84], [-2.29, 2.29, 9.09], [-0.0, 11.42, 9.14], [2.28, 9.15, 9.14], [-0.0, 9.14, 11.43], [-2.29, 2.28, 11.38], [-2.29, 2.29, 13.66], [-0.0, 11.43, 13.66], [2.29, 9.15, 13.66], [0.0, 9.15, 15.95], [-2.29, 2.29, 15.95], [-2.29, 2.29, 18.24], [-0.0, 11.43, 18.24], [2.29, 9.15, 18.24], [0.0, 9.15, 20.52], [-2.29, 2.29, 20.52], [-2.29, 2.29, 22.81], [-0.0, 11.43, 22.81], [2.29, 9.15, 22.81], [-0.09, 9.12, 24.78], [-2.33, 2.59, 25.22], [-2.64, 1.88, 27.42], [-5.06, 4.1, 27.61], [2.31, 9.2, 26.18], [-2.3, 11.51, 39.24], [-0.02, 10.37, 36.99], [-2.3, 11.51, 34.54], [0.06, 10.4, 32.24], [-2.34, 11.5, 30.29], [-4.59, 6.94, 39.24], [-2.31, 5.79, 36.99], [-4.59, 6.94, 34.54], [-2.31, 5.82, 32.27], [-4.53, 6.92, 29.88], [-1.16, 8.08, 39.24], [1.12, 6.94, 36.99], [-1.16, 8.08, 34.54], [1.15, 6.94, 32.25], [-0.98, 8.34, 29.38], [2.27, 9.22, 39.24], [-4.59, 12.65, 36.99], [2.27, 9.23, 34.54], [-4.68, 12.65, 32.25], [2.28, 9.27, 29.9], [-3.45, 3.51, 39.24], [-1.16, 2.36, 36.99], [-3.45, 3.51, 34.54], [-1.19, 2.35, 32.26], [-3.75, 3.67, 29.31], [-0.02, 4.65, 39.24], [-6.88, 8.08, 36.99], [-0.02, 4.65, 34.54], [-6.87, 8.05, 32.24], [-0.12, 4.61, 29.5], [-5.73, 10.37, 39.24], [-3.45, 9.22, 36.99], [-5.73, 10.37, 34.54], [-3.43, 9.15, 32.25], [-5.57, 10.2, 29.43], [-8.02, 5.8, 39.24], [-5.74, 4.65, 36.99], [-8.02, 5.8, 34.54], [-5.75, 4.75, 32.25], [-8.16, 5.59, 29.36]], "relaxed_positions_A": [[-4.58, 4.57, 7.05], [-2.29, 6.86, 6.84], [-2.29, 6.86, 9.09], [-4.58, 6.85, 9.14], [-2.29, 4.57, 9.14], [-4.58, 4.57, 11.43], [-2.29, 6.86, 11.38], [-2.29, 6.86, 13.66], [-4.57, 6.86, 13.66], [-2.29, 4.57, 13.66], [-4.57, 4.57, 15.95], [-2.29, 6.86, 15.95], [-2.29, 6.86, 18.24], [-4.57, 6.86, 18.24], [-2.29, 4.57, 18.24], [-4.57, 4.57, 20.52], [-2.29, 6.86, 20.52], [-2.29, 6.86, 22.81], [-4.57, 6.86, 22.81], [-2.29, 4.57, 22.81], [-4.56, 4.35, 24.83], [-1.93, 6.92, 25.08], [-2.59, 7.4, 27.33], [-4.38, 6.7, 26.17], [-2.19, 4.92, 28.1], [-4.58, 9.14, 7.05], [-2.29, 11.43, 6.84], [-2.29, 11.43, 9.09], [-4.58, 11.42, 9.14], [-2.29, 9.15, 9.14], [-4.58, 9.14, 11.43], [-2.29, 11.43, 11.38], [-2.29, 11.43, 13.66], [-4.57, 11.43, 13.66], [-2.29, 9.15, 13.66], [-4.57, 9.15, 15.95], [-2.29, 11.43, 15.95], [-2.29, 11.43, 18.24], [-4.57, 11.43, 18.24], [-2.29, 9.15, 18.24], [-4.57, 9.15, 20.52], [-2.29, 11.43, 20.52], [-2.29, 11.43, 22.81], [-4.57, 11.43, 22.81], [-2.29, 9.15, 22.81], [-4.64, 9.2, 24.83], [-2.39, 11.4, 25.14], [-2.76, 11.24, 27.58], [-4.97, 8.79, 27.84], [-0.32, 9.83, 27.77], [4.57, 9.14, 7.05], [-6.87, 6.86, 6.84], [-6.86, 6.86, 9.09], [-0.0, 2.27, 9.14], [-6.87, 4.57, 9.14], [4.57, 9.14, 11.43], [-6.86, 6.86, 11.38], [-6.86, 6.86, 13.66], [0.0, 2.29, 13.66], [-6.86, 4.57, 13.66], [0.0, 0.0, 15.95], [-6.86, 6.86, 15.95], [-6.86, 6.86, 18.24], [0.0, 2.29, 18.24], [-6.86, 4.57, 18.24], [0.0, 0.0, 20.52], [-6.86, 6.86, 20.52], [-6.86, 6.86, 22.81], [0.0, 2.29, 22.81], [-6.86, 4.57, 22.81], [-8.98, 4.64, 24.91], [-7.02, 6.91, 25.1], [-6.26, 6.53, 27.35], [-0.02, 3.06, 28.1], [-4.53, 13.71, 28.07], [-0.01, 4.57, 7.05], [2.28, 6.86, 6.84], [2.28, 6.86, 9.09], [-0.0, 6.85, 9.14], [2.28, 4.57, 9.14], [-0.0, 4.57, 11.43], [2.28, 6.86, 11.38], [2.29, 6.86, 13.66], [0.0, 6.86, 13.66], [2.29, 4.57, 13.66], [0.0, 4.57, 15.95], [2.29, 6.86, 15.95], [2.29, 6.86, 18.24], [0.0, 6.86, 18.24], [2.29, 4.57, 18.24], [0.0, 4.57, 20.52], [2.29, 6.86, 20.52], [2.29, 6.86, 22.81], [0.0, 6.86, 22.81], [2.29, 4.57, 22.81], [-0.03, 4.56, 25.13], [2.23, 6.56, 25.07], [2.66, 7.19, 27.3], [0.26, 6.59, 28.41], [1.94, 4.33, 29.58], [-0.01, 9.14, 7.05], [-2.29, 2.29, 6.84], [-2.29, 2.29, 9.09], [-0.0, 11.42, 9.14], [2.28, 9.15, 9.14], [-0.0, 9.14, 11.43], [-2.29, 2.28, 11.38], [-2.29, 2.29, 13.66], [0.0, 11.43, 13.66], [2.29, 9.15, 13.66], [0.0, 9.15, 15.95], [-2.29, 2.29, 15.95], [-2.29, 2.29, 18.24], [0.0, 11.43, 18.24], [2.29, 9.15, 18.24], [0.0, 9.15, 20.52], [-2.29, 2.29, 20.52], [-2.29, 2.29, 22.81], [0.0, 11.43, 22.81], [2.29, 9.15, 22.81], [-0.11, 9.17, 24.84], [-2.25, 2.5, 25.12], [-2.49, 1.86, 27.42], [-5.29, 3.89, 27.64], [2.29, 9.11, 26.22], [-2.24, 11.59, 39.26], [0.05, 10.44, 37.01], [-2.24, 11.59, 34.56], [0.28, 10.36, 32.23], [-2.23, 11.61, 30.61], [-4.52, 7.01, 39.26], [-2.24, 5.87, 37.01], [-4.53, 7.02, 34.56], [-2.3, 5.88, 32.32], [-4.4, 6.95, 29.95], [-1.09, 8.16, 39.26], [1.19, 7.01, 37.01], [-1.1, 8.16, 34.56], [1.17, 7.01, 32.29], [-0.95, 8.46, 29.34], [2.34, 9.3, 39.26], [-4.53, 12.73, 37.01], [2.33, 9.3, 34.56], [-4.72, 12.78, 32.25], [2.37, 9.26, 29.96], [-3.38, 3.58, 39.26], [-1.1, 2.44, 37.01], [-3.38, 3.59, 34.56], [-1.09, 2.36, 32.21], [-3.81, 3.62, 29.2], [0.05, 4.73, 39.26], [-6.81, 8.15, 37.01], [0.05, 4.73, 34.56], [-6.8, 8.12, 32.25], [-0.35, 4.76, 29.56], [-5.67, 10.44, 39.26], [-3.38, 9.3, 37.01], [-5.67, 10.44, 34.56], [-3.47, 9.09, 32.18], [-5.34, 10.33, 29.35], [-7.95, 5.87, 39.26], [-5.67, 4.73, 37.01], [-7.95, 5.87, 34.56], [-5.63, 4.97, 32.26], [-8.06, 5.99, 29.36]], "largest_force_eV_per_A": 0.067}, "notes_on_the_results": {"warnings": ["The Fermi level has reached r²SCAN's own conduction band, whose carriers hold it back, so the barriers are less sure. The edges are read just behind the relaxed atoms.", "The joined cell has rearranged, moving an atom of F in CsHgF₃ by 2.7 Å, and another search could end elsewhere.", "The crystals have begun to react or mix, and the values include that. These atoms have lost at least half of their shortest bonds to their own crystal, and are bonded to the other: 5 F of CsHgF₃ (from Hg to Pb)."]}, "run_times": ["structure search with the learned potential PET-MAD and D3 (165 atoms): 812 s on 16 vCPUs (AMD EPYC).", "r²SCAN+rVV10 potentials and edges of a bulk crystal in our DFT code (5 atoms): 5 s on 16 vCPUs (AMD EPYC).", "HSE06 band edges of a bulk crystal in our DFT code (5 atoms): 5 s on 16 vCPUs (AMD EPYC).", "r²SCAN+rVV10 relaxation of a slab in our DFT code, 5 runs (40 to 165 atoms): 60 to 625 s each on 16 vCPUs (AMD EPYC, Intel Xeon).", "r²SCAN+rVV10 single point of a slab in our DFT code, 2 runs (165 atoms): 397 to 419 s each on 60 vCPUs (Intel Xeon).", "r²SCAN+rVV10 single point of a slab in our DFT code, 3 runs (40 to 125 atoms): 42 to 168 s each on 16 vCPUs (AMD EPYC)."]}